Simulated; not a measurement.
{"formula": "LaGdO3", "space_group": "Pnma", "property": "phonon spectrum", "method": {"name": "harmonic phonons by finite displacements in r²SCAN", "program": "Our DFT code for the forces and phonopy 4.13 for the interpolation, with our own scripts for the force constants and sums", "known_error": "In our tests of r²SCAN, 11 of 136 crystals with a measured structure had an imaginary mode, and in 7 crystals whose lowest mode was at 20i to 73i cm⁻¹, VASP's lay within 9 cm⁻¹ of it."}, "notes": ["The force constants are from frozen waves at 8 distinct wavevectors, on a superlattice that is at least 11 Å across.", "The LO–TO splitting is from Born charges and ε∞ found by perturbation theory in our DFT code with PBEsol, on the crystal as relaxed in PBEsol, so the longitudinal modes and the highest frequency are less sure than the rest.", "The zone's boundary is listed only where a wave doubles the cell.", "The dispersion's lines are in the reciprocal axes of the conventional cell, and run from Γ up to the wave that doubles the primitive cell. A point with * is interpolated, which is least sure for the lowest branches, and can make a real mode imaginary. At ζ = 0 the longitudinal modes have their shift for that direction.", "A negative frequency is an imaginary one.", "Wavevectors q are in the reciprocal axes of the conventional cell.", "The remaining notes are on the crystal's structure and ground state.", "The gap in r²SCAN is typically 20 to 30% too narrow, by our tests.", "r²SCAN can choose the wrong magnetic order, or give one to a crystal that really has none."], "caution": "Some of these results are doubtful; see the notes after them.", "values": {"has_imaginary_modes": true, "most_imaginary_frequency_cm-1": -45, "most_imaginary_at": "q = (1/2, 0, 1/2)", "highest_frequency_cm-1": 598, "optical_frequencies_at_gamma_cm-1": [-13, 53, 57, 75, 75, 86, 93, 101, 106, 110, 110, 113, 116, 128, 133, 142, 145, 148, 149, 161, 172, 184, 188, 194, 205, 206, 218, 236, 242, 243, 247, 286, 287, 291, 302, 316, 321, 335, 343, 353, 368, 368, 372, 390, 402, 412, 413, 414, 415, 454, 463, 468, 476, 491, 535, 594, 597], "frequencies_at_zone_boundary_cm-1": {"q = (1/2, 0, 1/2)": [-45, -45, 56, 56, 89, 89, 90, 90, 90, 90, 91, 91, 113, 113, 118, 118, 141, 141, 148, 148, 150, 150, 150, 150, 186, 186, 188, 188, 228, 228, 239, 239, 270, 270, 274, 274, 298, 298, 331, 331, 337, 337, 348, 348, 370, 370, 400, 400, 403, 403, 420, 420, 475, 475, 485, 485, 575, 575, 586, 586], "q = (0, 0, 1/2)": [-8, -8, 53, 53, 68, 68, 70, 70, 81, 81, 94, 94, 126, 126, 127, 127, 135, 135, 137, 137, 155, 155, 166, 166, 173, 173, 198, 198, 214, 214, 221, 221, 254, 254, 306, 306, 312, 312, 319, 319, 327, 327, 343, 343, 373, 373, 410, 410, 424, 424, 427, 427, 477, 477, 498, 498, 572, 572, 581, 581], "q = (1/2, 0, 0)": [36, 36, 56, 56, 73, 73, 75, 75, 81, 81, 94, 94, 116, 116, 128, 128, 135, 135, 136, 136, 162, 162, 172, 172, 180, 180, 194, 194, 216, 216, 235, 235, 267, 267, 285, 285, 300, 300, 327, 327, 328, 328, 356, 356, 379, 379, 412, 412, 431, 431, 434, 434, 464, 464, 476, 476, 566, 566, 593, 593], "q = (0, 1/2, 1/2)": [36, 36, 53, 53, 70, 70, 84, 84, 90, 90, 90, 90, 99, 99, 117, 117, 131, 131, 152, 152, 163, 163, 164, 164, 176, 176, 201, 201, 207, 207, 219, 219, 256, 256, 293, 293, 312, 312, 313, 313, 342, 342, 353, 353, 383, 383, 402, 402, 424, 424, 427, 427, 476, 476, 497, 497, 574, 574, 576, 576], "q = (1/2, 1/2, 0)": [43, 43, 43, 43, 70, 70, 70, 70, 90, 90, 90, 90, 124, 124, 124, 124, 148, 148, 148, 148, 159, 159, 159, 159, 184, 184, 184, 184, 224, 224, 224, 224, 265, 265, 265, 265, 334, 334, 334, 334, 341, 341, 341, 341, 393, 393, 393, 393, 433, 433, 433, 433, 468, 468, 468, 468, 578, 578, 578, 578], "q = (0, 1/2, 0)": [46, 46, 53, 53, 55, 55, 83, 83, 83, 83, 90, 90, 116, 116, 123, 123, 129, 129, 143, 143, 161, 161, 164, 164, 184, 184, 203, 203, 218, 218, 235, 235, 238, 238, 287, 287, 311, 311, 323, 323, 356, 356, 359, 359, 388, 388, 396, 396, 419, 419, 446, 446, 460, 460, 482, 482, 533, 533, 596, 596], "q = (1/2, 1/2, 1/2)": [64, 64, 64, 64, 75, 75, 75, 75, 98, 98, 98, 98, 110, 110, 110, 110, 130, 130, 130, 130, 158, 158, 158, 158, 191, 191, 191, 191, 234, 234, 234, 234, 264, 264, 264, 264, 328, 328, 328, 328, 336, 336, 336, 336, 395, 395, 395, 395, 406, 406, 406, 406, 478, 478, 478, 478, 581, 581, 581, 581]}, "dispersion_cm-1": {"(ζ, 0, 0)": {"ζ = 0": [-13, 0, 0, 0, 53, 65, 75, 75, 86, 93, 101, 106, 110, 110, 113, 116, 133, 142, 143, 145, 148, 149, 161, 172, 184, 191, 194, 205, 219, 236, 241, 243, 247, 282, 286, 287, 291, 302, 316, 335, 343, 353, 353, 368, 368, 372, 390, 412, 413, 414, 415, 453, 454, 463, 476, 491, 535, 579, 594, 597], "ζ = 1/4*": [34, 39, 52, 58, 63, 69, 70, 75, 76, 82, 96, 101, 106, 106, 116, 121, 133, 136, 140, 142, 156, 162, 167, 176, 186, 189, 194, 203, 203, 231, 238, 239, 252, 279, 281, 290, 295, 299, 327, 328, 330, 337, 357, 366, 374, 376, 400, 414, 417, 422, 429, 447, 452, 466, 471, 491, 543, 584, 588, 598], "ζ = 1/2": [36, 36, 56, 56, 73, 73, 75, 75, 81, 81, 94, 94, 116, 116, 128, 128, 135, 135, 136, 136, 162, 162, 172, 172, 180, 180, 194, 194, 216, 216, 235, 235, 267, 267, 285, 285, 300, 300, 327, 327, 328, 328, 356, 356, 379, 379, 412, 412, 431, 431, 434, 434, 464, 464, 476, 476, 566, 566, 593, 593]}, "(0, ζ, 0)": {"ζ = 0": [0, 0, 0, 53, 57, 75, 75, 85, 86, 93, 101, 110, 110, 113, 115, 116, 128, 133, 142, 145, 149, 161, 169, 172, 184, 188, 202, 205, 206, 219, 236, 242, 243, 247, 286, 287, 302, 316, 321, 335, 343, 353, 366, 368, 368, 390, 402, 412, 413, 414, 415, 454, 463, 468, 476, 491, 513, 535, 594, 597], "ζ = 1/4*": [27, 28, 44, 45, 60, 74, 74, 79, 84, 91, 95, 101, 113, 115, 115, 128, 130, 132, 142, 143, 146, 157, 172, 178, 186, 187, 187, 211, 215, 215, 237, 239, 241, 242, 286, 293, 298, 316, 318, 339, 344, 354, 364, 364, 370, 392, 400, 407, 416, 418, 426, 454, 462, 464, 477, 488, 520, 537, 594, 597], "ζ = 1/2": [46, 46, 53, 53, 55, 55, 83, 83, 83, 83, 90, 90, 116, 116, 123, 123, 129, 129, 143, 143, 161, 161, 164, 164, 184, 184, 203, 203, 218, 218, 235, 235, 238, 238, 287, 287, 311, 311, 323, 323, 356, 356, 359, 359, 388, 388, 396, 396, 419, 419, 446, 446, 460, 460, 482, 482, 533, 533, 596, 596]}, "(0, 0, ζ)": {"ζ = 0": [-13, 0, 0, 0, 53, 57, 75, 80, 86, 93, 101, 106, 110, 110, 113, 128, 133, 138, 142, 145, 148, 155, 161, 172, 188, 194, 204, 205, 206, 236, 242, 243, 245, 247, 286, 289, 291, 302, 321, 335, 343, 353, 368, 368, 372, 390, 402, 402, 412, 413, 414, 454, 463, 466, 468, 491, 535, 563, 594, 597], "ζ = 1/4*": [-15, 35, 40, 50, 69, 69, 72, 77, 84, 85, 85, 97, 107, 109, 115, 126, 127, 141, 143, 146, 150, 154, 169, 183, 186, 190, 193, 201, 205, 222, 227, 231, 247, 261, 295, 295, 300, 306, 322, 322, 343, 352, 353, 357, 357, 377, 400, 408, 411, 413, 444, 445, 460, 477, 480, 498, 547, 569, 589, 592], "ζ = 3/8*": [-17, 29, 48, 57, 59, 70, 73, 74, 82, 83, 89, 99, 116, 119, 123, 123, 131, 139, 140, 142, 143, 161, 166, 173, 180, 183, 196, 201, 201, 219, 224, 224, 250, 259, 300, 305, 309, 312, 315, 322, 328, 340, 345, 348, 366, 376, 409, 410, 412, 417, 436, 437, 471, 479, 489, 500, 559, 575, 582, 587], "ζ = 1/2": [-8, -8, 53, 53, 68, 68, 70, 70, 81, 81, 94, 94, 126, 126, 127, 127, 135, 135, 137, 137, 155, 155, 166, 166, 173, 173, 198, 198, 214, 214, 221, 221, 254, 254, 306, 306, 312, 312, 319, 319, 327, 327, 343, 343, 373, 373, 410, 410, 424, 424, 427, 427, 477, 477, 498, 498, 572, 572, 581, 581]}}, "density_of_states": {"bin_width_cm-1": 40, "percent_of_modes": [2, 9, 13, 11, 10, 7, 5, 6, 9, 5, 8, 5, 2, 1, 6], "percent_imaginary": 0.4}, "mean_frequency_cm-1": null, "zero_point_energy_meV_per_atom": null, "vibrational_entropy_J_per_K_mol_atoms": null, "isochoric_heat_capacity_J_per_K_mol_atoms": null}, "structure": {"cell": {"a": 6.151, "b": 8.641, "c": 5.938}, "sites": [["La", "4c", 0.0491, 0.25, 0.484], ["Gd", "4a", 0, 0, 0], ["O", "4c", 0.4336, 0.25, 0.6365], ["O", "8d", 0.1914, 0.5727, 0.6894]], "relaxed_in": "r²SCAN", "starting_structure": "a guess, made by putting other elements into another crystal's structure, and relaxing or resizing it with learned potentials"}, "ground_state": {"method": "r²SCAN", "program": "our DFT code", "energy_above_hull_meV_per_atom": 36, "magnetic_order": "antiferromagnetic", "kind_of_order_is_decided_in_this_method": false}, "notes_on_the_results": {"notes": ["There are imaginary modes at 3 of the 8 wavevectors that were calculated. The lowest calculated mode is 45i cm⁻¹ at q = (1/2, 0, 1/2). It has 53% of its kinetic energy on La, 32% on O and 15% on Gd, and moves the atoms mostly along b. O moves furthest. So the crystal would distort at 0 K, unless zero-point motion prevents it. Heat can make such a structure stable, which harmonic phonons can't show.", "The optical frequencies at Γ are without the shift of the longitudinal modes, which takes none above the highest.", "The sums over the modes don't count as values, since they need every mode to be real. With every imaginary mode, which is 0.4% of all, taken as a real one of the same size, the sums over the zone give a mean frequency of 256 cm⁻¹, a zero-point energy of 47.6 meV per atom, and at 298 K an entropy of 27.5 and a heat capacity of 21.4 J/(K·mol of atoms). The lowest gap in the spectrum runs from 500 to 513 cm⁻¹.", "The forces are those of its calculated antiferromagnetic order at 0 K.", "The remaining notes are on the crystal's structure and ground state.", "Another structure of this formula, one built by analogy with a form of GdErO₃, in space group C2, lies 19 meV per atom below the crystal.", "The magnetic order is undecided, since the lowest states are too close to rank with confidence.", "The gap depends on the order: in r²SCAN and on the same k-points, another state, with a net moment of 3.5 μB per formula unit, has a gap that is 0.27 eV narrower."]}, "run_times": {"this_property": ["Our DFT code, r²SCAN single point (20 atoms, 32 k-points, spin-polarised): 39 s on 4 vCPUs (AMD EPYC).", "Our DFT code, r²SCAN single point, 80 runs (spin-polarised): from 19 s (20 atoms, 32 k-points) to 61 s (40 atoms, 16 k-points) on 16 vCPUs (AMD EPYC), summing to 55 min.", "Our DFT code, PBEsol single point (20 atoms, 36 k-points, spin-polarised): 13 s on 4 vCPUs (AMD EPYC).", "Our DFT code, PBEsol single point (20 atoms, 144 k-points, spin-polarised): 21 s on 16 vCPUs (AMD EPYC).", "Our DFT code, PBEsol relaxation (20 atoms, 36 k-points, spin-polarised, 8 steps): 15 s on 16 vCPUs (AMD EPYC).", "Our DFT code, PBEsol single point with band energies, 3 runs (20 atoms, 144 k-points, spin-polarised): from 20 s (bands at 15 k-points) to 41 s (bands at 96 k-points) on 16 vCPUs (AMD EPYC), summing to 92 s.", "Our DFT code, PBEsol DFPT permittivity and Born charges with their ground state (20 atoms, 36 k-points, 144-point k-mesh for the field's response in a reduced basis, spin-polarised): 4.7 min on 16 vCPUs (AMD EPYC).", "phonopy, phonon spectrum and thermal properties from given force constants (20 atoms): 9 s on 4 vCPUs (Intel Xeon).", "phonopy, phonon density of states from given force constants (20 atoms): 2 s on 4 vCPUs (Intel Xeon).", "phonopy, phonon dispersion from given force constants (20 atoms): 2 s on 4 vCPUs (Intel Xeon).", "Together these used 17 vCPU-hours."]}}